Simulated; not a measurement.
{"formula": "Na4CdSi2Se6", "space_group": "C2", "property": "effective masses", "method": {"name": "r²SCAN without spin–orbit coupling or phonons, as the bare bands' conductivity masses, averaged over each edge's carriers at 300 K", "program": "The DFT code and BoltzTraP2 26.3.1", "known_error": "In our tests against HSE06 with spin–orbit coupling, r²SCAN's mean masses were 8% off for the electrons of 12 semiconductors and 13% off for the holes of nine, which were mostly too light."}, "notes": ["A carrier's mass is the harmonic mean over directions.", "The distance to the next band is the least at one k-point, among the states within 0.1 eV of the edge.", "Coordinates of k are in the reciprocal axes of the conventional cell.", "The remaining notes are on the crystal's structure and ground state.", "The gap in r²SCAN is typically 20 to 30% too narrow, by our tests."], "structure": {"cell": {"a": 7.761, "b": 11.962, "c": 7.052, "beta": 106.95}, "sites": [["Na", "2a", 0, 0, 0], ["Na", "2a", 0, 0.3117, 0], ["Na", "2a", 0, 0.6449, 0], ["Na", "2b", 0, 0.4702, 0.5], ["Cd", "2b", 0, 0.8333, 0.5], ["Si", "4c", 0.1567, 0.1521, 0.5546], ["Se", "4c", 0.2353, 0.991, 0.7372], ["Se", "4c", 0.2401, 0.8055, 0.2546], ["Se", "4c", 0.2403, 0.6588, 0.7159]], "relaxed_in": "r²SCAN", "starting_structure": "a guess, made by putting other elements into another crystal's structure, and relaxing or resizing it with learned potentials"}, "values": {"electron_mass_mₑ": 0.88, "electron_masses_by_direction_mₑ": {"along b": 0.46, "at 3° from [101]": 1.2, "at 8° from [10−1]": 2.6}, "electron_density_of_states_mass_mₑ": 1.7, "effective_density_of_conduction_states_at_300_K_per_cm3": 5.6e+19, "conduction_bottom_at": "Γ", "distance_to_the_next_conduction_band_eV": 0.6, "hole_mass_mₑ": 2.2, "hole_masses_by_direction_mₑ": {"at 16° from [10−1]": 1.8, "along b": 2.0, "at 10° from [101]": 3.1}, "hole_density_of_states_mass_mₑ": 3.2, "effective_density_of_valence_states_at_300_K_per_cm3": 1.5e+20, "valence_top_at": "near k = (0.39, 0, 0.38)", "distance_to_the_next_valence_band_eV": 0.06}, "ground_state": {"method": "r²SCAN", "program": "dft", "energy_above_hull_meV_per_atom": 0, "magnetic_order": "none"}, "run_times": {"this_property": ["r²SCAN single point with band energies, 5 runs (13 atoms, 30 k-points): from 14 s (bands at 55 k-points) to 73 s (bands at 320 k-points) on 16 vCPUs, summing to 3.9 min.", "r²SCAN single point with band energies, 2 runs (13 atoms, 30 k-points): 20 s (bands at 1 k-point) and 55 s (bands at 44 k-points) on 4 vCPUs (Intel Xeon).", "BoltzTraP2, band interpolation and Boltzmann transport (13 atoms, 6 bands, 600 irreducible k-points): 33 s on 4 vCPUs (AMD EPYC).", "Together these used 70 vCPU-minutes."]}}